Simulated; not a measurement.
{"formula": "Y4SiBr6", "space_group": "Pbam", "property": "orbital make-up of the electronic states", "method": {"name": "r²SCAN+rVV10, with Löwdin's projections of the states", "program": "our DFT code", "known_error": "In our tests on 61 crystals, our DFT code and VASP agreed within 0.05 eV on a centre and 1 point on a share nine times in ten, but another choice of orbitals often changes a share by 10 to 60% of itself, and typically moves a centre by 0.1 eV, or by 0.3 for an early metal's d and 0.7 for a metal's p."}, "notes": ["Our DFT code projects the states on free atoms' orbitals, made orthogonal by Löwdin's method, and our own script averages over energy, so counts and shares are approximate.", "A shell's centre is the mean energy of the middle 80% of its filled states, over all its element's atoms, and its marks are the means around their 10% and 90% points. Its count includes its share of the bonds, so a formally empty shell has one too.", "Energies are from the Fermi level, and states are counted down to −17 eV. A shell may have gaps between its marks, so its centre is a mean and needn't be a level. Weight in a distant band can pull a mark far out, and the centre too.", "Densities of states are of both spins, and are converged to about 5%, except beside narrow peaks and in dips. Those at the Fermi level are averaged over about 0.1 eV, so beside a steep edge they take in its tail.", "The rest of the states lies in shells that aren't named, such as most elements' outer s, or in no orbital, as between the atoms. Most metals' empty p shells aren't projected on, so their neighbours' counts and shares take in part of that weight.", "The d shell of Y is wide enough to take in part of the neighbours' states, so its weight in the filled states and at the Fermi level can be too high.", "These states are calculated without spin–orbit coupling, which would split Br 4p."], "structure": {"cell": {"a": 13.069, "b": 13.861, "c": 4.028}, "sites": [["Y", "4g", 0.1198, 0.1596, 0], ["Y", "4h", 0.1188, 0.9207, 0.5], ["Si", "2a", 0, 0, 0], ["Br", "4g", 0.2564, 0.8364, 0], ["Br", "4h", 0.0019, 0.2592, 0.5], ["Br", "4h", 0.2414, 0.5883, 0.5]], "relaxed_in": "r²SCAN+rVV10", "starting_structure": "a guess, made by putting other elements into another crystal's structure, and relaxing or resizing it with learned potentials"}, "values": {"filled_shells": {"Y 4d": {"electrons_per_atom": 1.8, "centre_eV": -3.28, "lower_mark_eV": -6.3, "upper_mark_eV": -0.2}, "Si 3p": {"electrons_per_atom": 3.2, "centre_eV": -2.23, "lower_mark_eV": -3.3, "upper_mark_eV": -1.8}, "Br 4p": {"electrons_per_atom": 5.4, "centre_eV": -5.22, "lower_mark_eV": -6.1, "upper_mark_eV": -4.4}}, "states_at_the_fermi_level_per_eV_per_atom": 0.31, "mean_states_per_eV_per_atom_in_ranges_from_the_fermi_level": {"−1.5 to 0 eV": 0.14, "−0.3 to 0 eV": 0.37, "0 to 0.3 eV": 0.3, "0 to 1.5 eV": 0.29}, "shares_at_the_fermi_level_percent": {"Y 4d": 87, "Br 4p": 7, "Si 3p": 2, "the rest": 4}, "states_at_the_fermi_level_per_eV_per_atom_of_its_element": {"Y 4d": 0.75, "Si 3p": 0.051, "Br 4p": 0.038}}, "ground_state": {"method": "r²SCAN+rVV10", "program": "our DFT code", "energy_above_hull_meV_per_atom": 0, "magnetic_order": "none"}, "notes_on_the_results": {"notes": ["Within 1.5 eV of the Fermi level the density of states, per eV and atom and averaged over about 0.1 eV, is highest (0.48) at +1.00 eV. It stays above half of that from +0.83 to +1.28 eV. Unaveraged, it is under 0.002, as in a gap or a very light band, from about −1.14 to −0.49 eV."]}, "run_times": {"this_property": ["Our DFT code, r²SCAN+rVV10 single point with density of states (22 atoms, 81 k-points, 400-point k-mesh for the density of states): 80 s on 16 vCPUs (Intel Xeon)."]}}